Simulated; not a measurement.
{"material": "C2/c Nb₂O₅(100) on R3m MoS₂(0001)", "family": "junctions of semiconductors and insulators", "design": {"substrate": "MoS2 R3m", "film": "Nb2O5", "fit": 1}, "method": "One abrupt interface between two stoichiometric slabs in vacuum, at 0 K, with the film strained to the substrate. Indices are on the axes of each space group's standard setting. Each crystal was relaxed beforehand in r²SCAN+rVV10 in VASP. The learned potential PET-MAD ranked its faces and endings, and with D3 chose the arrangement, and but for magnetic metals and some other magnets set the film's thinning and inner displacements and each slab's far face, which DFT holds as they are. r²SCAN+rVV10 in our DFT code (PAW, 480 eV, dipole correction) relaxed up to 6 Å on each side of the interface, and the same atoms of each slab alone, for up to three pairs of endings. The values are those of the pair with the highest work of separation less the cost of its two cuts, which is the potential's less what the bare slabs gain in DFT. Band edges are those of the unstrained bulk crystals in HSE06, plus any spin–orbit shift from r²SCAN in VASP, lined up by the atoms' potentials in each slab's middle, and followed to the interface along any field there.", "check_against_measurements": {"summary": "The valence offsets were compared with published measurements on 103 pairs, whatever face was measured, and the conduction offsets on 40, many of them derived from measured gaps. They were 0.91 and 0.93 eV off (root mean square). Half of the valence offsets were within 0.38 eV, but 19 missed by over 1 eV, and the worst by 3.9 eV. Sorted afterwards, those with a face that is said to be made neutral by a partly filled plane, or with a warning of a field, did no better than predicting no change, and those with a gap of over 6 eV were about 1.2 eV off. The work and the dipole are unchecked. About a fifth of the library was added after this comparison: most of its magnets, ordered alloys and semimetals, every crystal of over 24 atoms, and those with Pr, Nd or a noble gas.", "properties": {"valence offset": {"bar": "missed, with a mean error in a change of 0.92 eV, against a bar of 0.35 and 1.76 for predicting no change", "least_change_taken_as_resolved": "0.95 eV"}, "conduction offset": {"bar": "missed, with a mean error in a change of 0.70 eV, against a bar of 0.35 and 1.42 for predicting no change", "least_change_taken_as_resolved": "0.95 eV"}}}, "known_limit": "Our DFT code often warns that a k-mesh, which is shifted off Γ, lacks the crystal's symmetry. For 107 bulk crystals with that warning, the HSE06 gaps were within 0.1 eV of VASP's. Its effect on the slabs is untested.", "warnings": ["Nothing tests how far the two crystals would react in time, or whether this interface could be grown. Other faces, endings or oxygen contents can give very different values."], "substrate": {"formula": "MoS2", "space_group": "R3m", "lattice_lengths_A": [3.178, 3.178, 18.608], "face": "(0001)", "cells_in_the_ending": 1, "outer_planes_before_relaxing": "S, Mo at 1.6 Å", "on_the_relaxed_bare_face": "each element's outermost atom lies at a depth of 0.0 Å for S and 1.6 Å for Mo", "hse06_gap_eV": 1.41, "r2scan_rvv10_gap_without_spin_orbit_coupling_eV": 1.02, "spin_orbit_coupling_included": true, "bare_ionisation_energy_eV": 5.74, "bare_electron_affinity_eV": 4.32}, "film": {"formula": "Nb2O5", "space_group": "C2/c", "lattice_lengths_A": [12.77, 4.868, 5.545], "face": "(100)", "cells_in_the_ending": 1, "outer_planes_before_relaxing": "O₂, Nb₂ at 0.8 Å, O₂ at 1.2 Å, O₂ at 2.5 Å", "on_the_relaxed_bare_face": "each element's outermost atom lies at a depth of 0.0 Å for O and 0.8 Å for Nb", "note": "The lattice lengths are the unstrained crystal's, and the bare levels the strained film's.", "hse06_gap_eV": 4.11, "r2scan_rvv10_gap_without_spin_orbit_coupling_eV": 3.09, "spin_orbit_coupling_included": true, "bare_ionisation_energy_eV": 8.79, "bare_electron_affinity_eV": 4.69}, "fit": "2 cells of Nb₂O₅(100) on 6 of MoS₂(0001), with [001] along [10-10], in 52.5 Å² and 156 atoms; the film is strained by −0.7% and −2.1% in the plane and +1.1% along its normal", "values": {"valence_offset_eV": -2.87, "conduction_offset_eV": -0.17, "work_of_separation_J_per_m2": 0.38, "shortest_distance_across_A": 3.0, "interface_dipole_eV": 0.19, "alignment": "staggered (type II), with the lower conduction edge in Nb₂O₅ and the higher valence edge in MoS₂"}, "standard_errors": {}, "definitions": {"valence_offset_eV": "The film's valence edge less the substrate's.", "conduction_offset_eV": "The film's conduction edge less the substrate's.", "work_of_separation_J_per_m2": "The energy to part the interface into two relaxed slabs, with the film still strained.", "shortest_distance_across_A": "The shortest distance between an atom of the substrate and one of the film.", "interface_dipole_eV": "How far joining raises the film's levels against the substrate's, from where a common vacuum level puts them."}, "search": ["the learned potential PET-MAD, with D3's dispersion, relaxed 32 placings, and has a work of separation of 0.47 J/m² for this one", "MoS₂ ends, before relaxing and in one cell of its face, in S, Mo at 1.6 Å", "Nb₂O₅ ends, before relaxing and in one cell of its face, in O₂, Nb₂ at 0.8 Å, O₂ at 1.2 Å, O₂ at 2.5 Å"], "other_endings": [], "bonding": "shortest distance across 3.00 Å (O–S, the film's atom first); contacts within 1.17 times their covalent radii and 0.7 Å of both atoms' shortest: none", "structure": {"cell_A": [[0.0, 5.504, 0.0], [-9.533, 0.0, 0.0], [0.0, 0.0, 56.0]], "symbols": "S Mo S S Mo S S Mo S S Mo S S Mo S S Mo S S Mo S S Mo S S Mo S S Mo S S Mo S S Mo S S Mo S S Mo S S Mo S S Mo S S Mo S S Mo S S Mo S S Mo S S Mo S S Mo S S Mo S S Mo S O O Nb Nb O O O O O O Nb Nb O O O O Nb Nb O O O O O O Nb Nb O O O O Nb Nb O O O O O O Nb Nb O O O O Nb Nb O O O O O O Nb Nb O O O O Nb Nb O O O O O O Nb Nb O O O O Nb Nb O O O O O O Nb Nb O O", "substrate_atoms": 72, "positions_from_the_learned_potential_A": [[-4.77, 0.93, 7.08], [-4.77, 2.76, 8.64], [-4.77, 0.93, 10.19], [-6.36, 0.0, 13.23], [-6.36, 1.83, 14.78], [-6.36, 0.0, 16.34], [-6.36, 1.83, 19.43], [-4.77, 0.92, 20.98], [-6.36, 1.83, 22.54], [-4.77, 0.91, 25.53], [-4.76, 2.74, 27.09], [-4.77, 0.91, 28.64], [-6.36, 3.68, 7.08], [-6.36, 0.01, 8.64], [-6.36, 3.68, 10.19], [-7.94, 2.75, 13.23], [-7.94, 4.59, 14.78], [-7.94, 2.75, 16.34], [-7.94, 4.59, 19.43], [-6.36, 3.67, 20.98], [-7.94, 4.59, 22.54], [-6.36, 3.66, 25.54], [-6.35, 5.49, 27.09], [-6.35, 3.66, 28.67], [-1.59, 0.93, 7.08], [-1.59, 2.76, 8.64], [-1.59, 0.93, 10.19], [-3.18, 0.0, 13.23], [-3.18, 1.83, 14.78], [-3.18, 0.0, 16.34], [-3.18, 1.83, 19.43], [-1.59, 0.92, 20.98], [-3.18, 1.83, 22.54], [-1.59, 0.9, 25.54], [-1.6, 2.74, 27.09], [-1.6, 0.91, 28.67], [-3.18, 3.68, 7.08], [-3.18, 0.01, 8.64], [-3.18, 3.68, 10.19], [-4.77, 2.75, 13.23], [-4.77, 4.59, 14.78], [-4.77, 2.75, 16.34], [-4.77, 4.59, 19.43], [-3.18, 3.67, 20.98], [-4.77, 4.59, 22.54], [-3.18, 3.66, 25.53], [-3.18, 5.49, 27.09], [-3.17, 3.66, 28.64], [-7.95, 0.93, 7.08], [-7.95, 2.76, 8.64], [-7.95, 0.93, 10.19], [-0.0, 0.0, 13.23], [-0.0, 1.83, 14.78], [-9.53, 0.0, 16.34], [-0.0, 1.83, 19.43], [-7.94, 0.92, 20.98], [-9.53, 1.83, 22.54], [-7.95, 0.91, 25.55], [-7.94, 2.74, 27.1], [-7.93, 0.9, 28.64], [-0.0, 3.68, 7.08], [-0.0, 0.01, 8.64], [-0.0, 3.68, 10.19], [-1.59, 2.75, 13.23], [-1.59, 4.59, 14.78], [-1.59, 2.75, 16.34], [-1.59, 4.59, 19.43], [-0.0, 3.67, 20.98], [-1.59, 4.59, 22.54], [-9.53, 3.66, 25.55], [-0.0, 5.49, 27.1], [-0.02, 3.65, 28.64], [-4.16, 5.43, 48.92], [-8.55, 2.68, 48.91], [-5.02, 1.49, 48.07], [-7.7, 4.24, 48.07], [-6.19, 3.0, 48.05], [-6.52, 0.25, 48.05], [-8.28, 4.12, 46.29], [-4.43, 1.37, 46.29], [-6.65, 2.2, 44.96], [-6.07, 4.96, 44.96], [-7.59, 3.68, 44.55], [-5.12, 0.93, 44.55], [-8.38, 0.04, 43.72], [-4.33, 2.8, 43.73], [-6.71, 3.82, 42.63], [-6.0, 1.08, 42.63], [-7.51, 0.18, 41.8], [-5.2, 2.93, 41.79], [-8.42, 1.69, 41.41], [-4.29, 4.44, 41.41], [-5.87, 2.49, 40.06], [-6.84, 5.24, 40.06], [-4.28, 0.54, 38.71], [-8.43, 3.29, 38.71], [-5.2, 2.05, 38.33], [-7.5, 4.8, 38.33], [-6.0, 3.9, 37.49], [-6.71, 1.15, 37.49], [-4.33, 2.18, 36.39], [-8.38, 4.94, 36.39], [-5.12, 4.05, 35.57], [-7.58, 1.3, 35.59], [-6.06, 0.02, 35.16], [-6.65, 2.78, 35.16], [-8.27, 0.91, 33.83], [-4.43, 3.54, 33.83], [-6.56, 4.63, 32.29], [-6.18, 1.88, 31.84], [-7.68, 0.74, 32.07], [-5.07, 3.5, 32.06], [-8.62, 2.29, 31.23], [-4.21, 4.94, 31.22], [-8.92, 5.43, 48.92], [-3.79, 2.68, 48.91], [-0.25, 1.49, 48.07], [-2.93, 4.24, 48.07], [-1.42, 3.0, 48.05], [-1.76, 0.25, 48.05], [-3.52, 4.12, 46.29], [-9.2, 1.37, 46.29], [-1.88, 2.2, 44.96], [-1.3, 4.96, 44.96], [-2.82, 3.68, 44.55], [-0.35, 0.93, 44.55], [-3.61, 0.04, 43.72], [-9.1, 2.8, 43.73], [-1.95, 3.82, 42.63], [-1.23, 1.08, 42.63], [-2.74, 0.18, 41.8], [-0.44, 2.93, 41.79], [-3.66, 1.69, 41.41], [-9.06, 4.44, 41.41], [-1.11, 2.49, 40.06], [-2.07, 5.24, 40.06], [-9.05, 0.54, 38.71], [-3.66, 3.29, 38.71], [-0.44, 2.05, 38.33], [-2.74, 4.8, 38.33], [-1.23, 3.9, 37.49], [-1.95, 1.15, 37.49], [-9.1, 2.19, 36.39], [-3.62, 4.93, 36.4], [-0.36, 4.05, 35.59], [-2.82, 1.29, 35.57], [-1.3, 0.03, 35.17], [-1.88, 2.77, 35.16], [-3.51, 0.79, 33.83], [-9.21, 3.67, 33.83], [-1.77, 4.64, 31.83], [-1.39, 1.89, 32.28], [-2.89, 0.75, 32.06], [-0.27, 3.5, 32.06], [-3.74, 2.18, 31.22], [-8.85, 5.04, 31.22]], "relaxed_positions_A": [[-4.77, 0.93, 7.08], [-4.77, 2.76, 8.64], [-4.77, 0.93, 10.19], [-6.36, 0.0, 13.23], [-6.36, 1.83, 14.78], [-6.36, 0.0, 16.34], [-6.36, 1.83, 19.43], [-4.77, 0.92, 20.98], [-6.36, 1.83, 22.54], [-4.77, 0.9, 25.57], [-4.76, 2.73, 27.12], [-4.77, 0.91, 28.67], [-6.36, 3.68, 7.08], [-6.36, 0.01, 8.64], [-6.36, 3.68, 10.19], [-7.94, 2.75, 13.23], [-7.94, 4.59, 14.78], [-7.94, 2.75, 16.34], [-7.94, 4.59, 19.43], [-6.36, 3.67, 20.98], [-7.94, 4.59, 22.54], [-6.37, 3.64, 25.59], [-6.35, 5.48, 27.13], [-6.34, 3.65, 28.71], [-1.59, 0.93, 7.08], [-1.59, 2.76, 8.64], [-1.59, 0.93, 10.19], [-3.18, 0.0, 13.23], [-3.18, 1.83, 14.78], [-3.18, 0.0, 16.34], [-3.18, 1.83, 19.43], [-1.59, 0.92, 20.98], [-3.18, 1.83, 22.54], [-1.58, 0.89, 25.59], [-1.59, 2.73, 27.13], [-1.61, 0.9, 28.71], [-3.18, 3.68, 7.08], [-3.18, 0.01, 8.64], [-3.18, 3.68, 10.19], [-4.77, 2.75, 13.23], [-4.77, 4.59, 14.78], [-4.77, 2.75, 16.34], [-4.77, 4.59, 19.43], [-3.18, 3.67, 20.98], [-4.77, 4.59, 22.54], [-3.17, 3.65, 25.57], [-3.18, 5.49, 27.12], [-3.17, 3.66, 28.67], [-7.95, 0.93, 7.08], [-7.95, 2.76, 8.64], [-7.95, 0.93, 10.19], [0.0, 0.0, 13.23], [0.0, 1.83, 14.78], [-9.53, 0.0, 16.34], [0.0, 1.83, 19.43], [-7.94, 0.92, 20.98], [-9.53, 1.83, 22.54], [-7.95, 0.9, 25.6], [-7.94, 2.73, 27.16], [-7.92, 0.89, 28.69], [-0.0, 3.68, 7.08], [-0.0, 0.01, 8.64], [-0.0, 3.68, 10.19], [-1.59, 2.75, 13.23], [-1.59, 4.59, 14.78], [-1.59, 2.75, 16.34], [-1.59, 4.59, 19.43], [0.0, 3.67, 20.98], [-1.59, 4.59, 22.54], [-9.53, 3.65, 25.6], [-0.0, 5.48, 27.16], [-0.02, 3.64, 28.69], [-4.16, 5.44, 48.97], [-8.56, 2.69, 48.97], [-5.02, 1.5, 48.13], [-7.7, 4.26, 48.13], [-6.19, 3.02, 48.11], [-6.52, 0.27, 48.11], [-8.28, 4.14, 46.34], [-4.43, 1.38, 46.35], [-6.65, 2.22, 45.02], [-6.07, 4.97, 45.01], [-7.59, 3.7, 44.61], [-5.12, 0.95, 44.61], [-8.38, 0.06, 43.78], [-4.33, 2.81, 43.78], [-6.71, 3.84, 42.69], [-6.0, 1.09, 42.69], [-7.51, 0.19, 41.85], [-5.2, 2.94, 41.85], [-8.42, 1.7, 41.47], [-4.29, 4.45, 41.46], [-5.87, 2.51, 40.12], [-6.84, 5.25, 40.12], [-4.28, 0.56, 38.77], [-8.43, 3.31, 38.77], [-5.21, 2.06, 38.38], [-7.51, 4.81, 38.39], [-6.0, 3.92, 37.54], [-6.72, 1.16, 37.55], [-4.33, 2.19, 36.46], [-8.38, 4.95, 36.46], [-5.12, 4.04, 35.61], [-7.6, 1.29, 35.62], [-6.07, 0.02, 35.22], [-6.64, 2.78, 35.22], [-8.29, 0.87, 33.9], [-4.42, 3.58, 33.89], [-6.55, 4.7, 32.22], [-6.16, 1.94, 32.09], [-7.69, 0.7, 32.11], [-5.03, 3.45, 32.1], [-8.51, 2.36, 31.31], [-4.21, 5.07, 31.29], [-8.93, 5.44, 48.97], [-3.79, 2.69, 48.97], [-0.25, 1.5, 48.13], [-2.93, 4.26, 48.13], [-1.43, 3.02, 48.11], [-1.76, 0.27, 48.11], [-3.52, 4.14, 46.34], [-9.2, 1.38, 46.35], [-1.88, 2.22, 45.02], [-1.3, 4.97, 45.01], [-2.82, 3.7, 44.61], [-0.35, 0.95, 44.61], [-3.61, 0.06, 43.78], [-9.1, 2.81, 43.78], [-1.95, 3.84, 42.69], [-1.23, 1.09, 42.69], [-2.74, 0.19, 41.85], [-0.44, 2.94, 41.85], [-3.66, 1.7, 41.47], [-9.06, 4.45, 41.46], [-1.11, 2.51, 40.12], [-2.07, 5.25, 40.12], [-9.05, 0.56, 38.77], [-3.66, 3.31, 38.77], [-0.44, 2.06, 38.38], [-2.74, 4.81, 38.39], [-1.23, 3.92, 37.54], [-1.95, 1.16, 37.55], [-9.1, 2.19, 36.46], [-3.62, 4.94, 36.46], [-0.35, 4.04, 35.62], [-2.83, 1.29, 35.61], [-1.3, 0.03, 35.22], [-1.88, 2.77, 35.22], [-3.52, 0.83, 33.89], [-9.19, 3.62, 33.9], [-1.78, 4.7, 32.09], [-1.4, 1.95, 32.22], [-2.92, 0.7, 32.1], [-0.26, 3.45, 32.11], [-3.73, 2.32, 31.29], [-8.97, 5.11, 31.31]], "largest_force_eV_per_A": 0.071}, "run_times": ["structure search with the learned potential PET-MAD and D3 (156 atoms): 349 s on 16 vCPUs (AMD EPYC).", "r²SCAN+rVV10 potentials and edges of a bulk crystal in our DFT code, 2 runs (3 to 14 atoms): 8 to 9 s each on 16 vCPUs (AMD EPYC, Intel Xeon).", "HSE06 band edges of a bulk crystal in our DFT code, 2 runs (3 to 14 atoms): 17 to 19 s each on 16 vCPUs (AMD EPYC, Intel Xeon).", "r²SCAN+rVV10 relaxation of a slab in our DFT code, 3 runs (72 to 156 atoms): 41 to 1,126 s each on 16 vCPUs (AMD EPYC, Intel Xeon).", "r²SCAN+rVV10 single point of a slab in our DFT code, 3 runs (72 to 156 atoms): 13 to 77 s each on 16 vCPUs (AMD EPYC)."]}